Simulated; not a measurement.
{"material": "P6₃mc Ru₇B₃(0001) on R-3m NaTmS₂(0001)", "family": "metals on semiconductors and insulators", "design": {"substrate": "NaTmS2", "film": "Ru7B3", "fit": 1}, "method": "One abrupt interface between two stoichiometric slabs in vacuum, at 0 K, with the film strained to the substrate. Indices are on the axes of each space group's standard setting. Each crystal was relaxed beforehand in r²SCAN+rVV10 in VASP. The learned potential PET-MAD ranked its faces and endings, and with D3 chose the arrangement, and but for magnetic metals and some other magnets set the film's thinning and inner displacements and each slab's far face, which DFT holds as they are. r²SCAN+rVV10 in our DFT code (PAW, 480 eV, dipole correction) relaxed up to 6 Å on each side of the interface, and the same atoms of each slab alone, for up to three pairs of endings. The values are those of the pair with the highest work of separation less the cost of its two cuts, which is the potential's less what the bare slabs gain in DFT. Band edges are those of the unstrained bulk crystals in HSE06, plus any spin–orbit shift from r²SCAN in VASP, lined up by the atoms' potentials in each slab's middle, and followed to the interface along any field there.", "check_against_measurements": {"summary": "The barriers were compared with published measurements on 249 pairs, whatever face was measured and with a pair's two barriers related by its measured gap, and were 0.45 eV off for electrons and 0.53 for holes (root mean square), with the largest misses on wide gaps. Their differences between two substrates under one metal beat predicting none, though for electrons only narrowly without the gaps of over 5 eV, but those between two metals on one substrate didn't: they were 0.44 eV off against 0.38, though 70% of those measured at 0.2 eV or more had the right sign. The works were compared with those of 62 pairs, mostly from liquid drops on ceramics or glass and then raised by 28% (the median by which the solid metals' calculated surface energies exceed their liquids' measured surface tensions), and were 0.76 J/m² too high on average, most of all on nitrides, SiC and diamond, and their differences were worse than predicting none (1.04 against 0.54 J/m²). The dipole is unchecked. Where two metals' barriers were calculated to differ by 0.65 eV or more, the measured difference was typically a third of that, so a ranking of metals is the calculation's, and may not hold in real contacts. The 25 electron barriers that were calculated at 0.6 eV or less, with 1.5 eV or more for holes, were 0.5 eV too low on average. About a fifth of the library was added after this comparison: most of its magnets, ordered alloys and semimetals, every crystal of over 24 atoms, and those with Pr, Nd or a noble gas. Eleven electron barriers with those metals, seven of them Cr's, were then 0.77 eV off, or 0.43 without Cr on BN, which was 2.2 eV too low. Three more were stopped unfinished.", "properties": {"electron barrier": {"bar": "missed, with an error in a change of substrate of 0.63 eV, against a bar of 0.40 and 1.31 for predicting no change", "least_change_taken_as_resolved": "0.65 eV"}, "hole barrier": {"bar": "missed, with an error in a change of substrate of 0.80 eV, against a bar of 0.40 and 1.71 for predicting no change", "least_change_taken_as_resolved": "0.8 eV"}}, "failed": {"a barrier's change between two metals on one substrate": "an error of 0.44 eV, against a bar of 0.40 and 0.38 for predicting no change", "work of separation": "an error in a change of 1.04 J/m², against a bar of 0.45 and 0.54 for predicting no change"}}, "known_limit": "Against measurements of liquid metals on crystals with a gap, this method's works of separation did worse than predicting no change. They are those of ideal, clean faces, and can be many times the measured ones, above all on diamond, SiC and nitrides. Where our DFT code holds a lanthanide's 4f shell in the core, it uses pslibrary's PAW files with an added f projector. That projector was set by agreement with VASP, so a repeat in VASP isn't wholly independent.", "warnings": ["The 4f electrons of Tm are held in the core, as for a trivalent atom, by pslibrary's PAW files with an added f projector that was set by agreement with VASP.", "Nothing tests how far the two crystals would react in time, or whether this interface could be grown. Other faces, endings or oxygen contents can give very different values."], "caution": "Some of these results are doubtful; see the notes after them.", "substrate": {"formula": "NaTmS2", "space_group": "R-3m", "lattice_lengths_A": [3.896, 3.896, 19.649], "face": "(0001)", "cells_in_the_ending": 2, "outer_planes_before_relaxing": "Na, S₂ at 1.8 Å", "on_the_relaxed_bare_face": "each element's outermost atom lies at a depth of 0.0 Å for Na, 1.4 Å for S and 2.9 Å for Tm", "hse06_gap_eV": 3.17, "r2scan_rvv10_gap_without_spin_orbit_coupling_eV": 2.67, "spin_orbit_coupling_included": true, "bare_ionisation_energy_eV": 3.58, "bare_electron_affinity_eV": 0.41}, "film": {"formula": "Ru7B3", "space_group": "P6_3mc", "lattice_lengths_A": [7.454, 7.454, 4.7], "face": "(0001)", "cells_in_the_ending": 1, "outer_planes_before_relaxing": "Ru₄, Ru₃ at 0.8 Å, B₃ at 1.2 Å, Ru₄ at 2.4 Å", "on_the_relaxed_bare_face": "each element's outermost atom lies at a depth of 0.0 Å for Ru and 0.9 Å for B", "note": "The lattice lengths are the unstrained crystal's, and the bare levels the strained film's.", "bare_work_function_eV": 4.64}, "fit": "1 cell of Ru₇B₃(0001) on 4 of NaTmS₂(0001), with [1-210] along [1-210], in 52.6 Å² and 98 atoms; the film is strained by +4.5% and +4.5% in the plane and −3.4% along its normal", "values": {"electron_barrier_eV": 0.73, "hole_barrier_eV": 2.43, "work_of_separation_J_per_m2": 1.38, "shortest_distance_across_A": 2.55, "interface_dipole_eV": 3.49}, "standard_errors": {}, "definitions": {"electron_barrier_eV": "The substrate's conduction edge less the Fermi level.", "hole_barrier_eV": "The Fermi level less the substrate's valence edge.", "work_of_separation_J_per_m2": "The energy to part the interface into two relaxed slabs, with the film still strained.", "shortest_distance_across_A": "The shortest distance between an atom of the substrate and one of the film.", "interface_dipole_eV": "How far joining raises the film's levels against the substrate's, from where a common vacuum level puts them."}, "search": ["the learned potential PET-MAD, with D3's dispersion, relaxed 32 placings of 2 pairs of endings, and has a work of separation of 1.53 J/m² for this one", "NaTmS₂(0001) is made neutral by a partly filled outer plane, and ends, before relaxing and in 2 cells of its face, in Na, S₂ at 1.8 Å", "Ru₇B₃ ends, before relaxing and in one cell of its face, in Ru₄, Ru₃ at 0.8 Å, B₃ at 1.2 Å, Ru₄ at 2.4 Å", "the potential has no spin, and was given Y in place of Tm"], "other_endings": ["in the same DFT with Ru₇B₃ ending in Ru₃, B₃ at 0.4 Å, Ru₄ at 1.5 Å, Ru₃ at 2.3 Å, which ranks 0.75 J/m² behind: electron barrier 0.95 eV, hole barrier 2.21 eV, dipole +3.65 eV and work of separation 0.96 J/m², with a bare work function of 5.01 eV for Ru₇B₃ and Ru–Na nearest across (its joined cell's furthest atom, of Na, moved 0.64 Å)"], "bonding": "shortest distance across 2.55 Å (Ru–S, the film's atom first); contacts within 1.17 times their covalent radii and 0.7 Å of both atoms' shortest: Ru–S 5.7 per nm² at 2.55–2.56 Å, Ru–Na 15.2 per nm² at 2.62–3.19 Å", "structure": {"cell_A": [[-7.792, 0.0, 0.0], [3.896, -6.748, 0.0], [0.0, 0.0, 43.2]], "symbols": "Na S S Tm Tm S S Na Na S S Tm Tm S S Na Na S S Tm Tm S S Na Na S S Tm Tm S S Na Na S S Tm Tm S S Na Na S S Tm Tm S S Na B B B Ru Ru Ru Ru Ru Ru Ru B B B Ru Ru Ru Ru Ru Ru Ru B B B Ru Ru Ru Ru Ru Ru Ru B B B Ru Ru Ru Ru Ru Ru Ru B B B Ru Ru Ru Ru Ru Ru Ru", "substrate_atoms": 48, "positions_from_the_learned_potential_A": [[-1.97, -3.39, 6.57], [-3.9, -4.5, 7.99], [-0.0, -4.5, 7.94], [0.01, -2.24, 9.48], [-1.97, -5.63, 9.53], [-1.93, -3.36, 11.04], [-0.02, -0.01, 11.05], [0.0, -4.5, 12.82], [-3.9, -4.5, 12.82], [-1.95, -5.62, 14.61], [-0.0, -2.25, 14.61], [1.95, -3.37, 16.1], [-1.95, -3.37, 16.1], [0.0, -4.5, 17.59], [-3.9, -4.5, 17.59], [0.0, -2.25, 19.37], [-1.95, -5.62, 19.37], [-1.88, -3.4, 21.22], [1.91, -3.4, 21.17], [-3.91, -4.54, 22.64], [0.05, -4.47, 22.86], [0.04, -2.16, 24.37], [-1.99, -5.64, 24.32], [-2.15, -3.22, 25.43], [-3.92, -0.02, 6.57], [-5.85, -1.12, 7.99], [-1.95, -1.13, 7.94], [1.96, -5.62, 9.48], [-3.92, -2.26, 9.53], [0.02, -6.74, 11.04], [1.93, -3.38, 11.05], [-1.95, -1.12, 12.82], [-5.84, -1.12, 12.82], [-3.9, -2.25, 14.61], [1.95, -5.62, 14.61], [3.9, -6.75, 16.1], [0.0, -6.75, 16.1], [-1.95, -1.12, 17.59], [-5.84, -1.12, 17.59], [1.95, -5.62, 19.37], [-3.9, -2.25, 19.37], [0.01, -6.68, 21.22], [-0.01, -0.01, 21.1], [-5.88, -1.11, 22.64], [-1.93, -1.11, 22.67], [2.04, -5.63, 24.36], [-3.97, -2.29, 23.98], [-3.87, -0.25, 25.43], [-3.71, -4.51, 36.63], [-5.78, -0.92, 36.63], [-1.64, -0.92, 36.63], [-5.18, -2.97, 36.48], [-3.71, -0.42, 36.48], [-2.24, -2.96, 36.47], [0.19, -4.36, 35.81], [0.19, -1.63, 35.98], [2.55, -5.73, 35.98], [-2.18, -5.73, 35.98], [1.88, -3.39, 34.62], [0.18, -6.32, 34.62], [-1.51, -3.38, 34.62], [-3.71, -3.8, 34.4], [-5.17, -1.28, 34.4], [-2.25, -1.27, 34.4], [-3.71, -6.61, 33.65], [-1.34, -5.24, 33.62], [0.19, -2.61, 33.62], [1.71, -5.25, 33.62], [-3.72, -4.65, 32.44], [-5.91, -0.83, 32.45], [-1.51, -0.85, 32.44], [-5.15, -2.96, 32.15], [-3.72, -0.45, 32.15], [-2.26, -2.94, 32.15], [0.18, -4.36, 31.3], [0.2, -1.58, 31.36], [2.6, -5.76, 31.37], [-2.24, -5.76, 31.36], [1.91, -3.38, 30.13], [0.19, -6.33, 30.13], [-1.51, -3.37, 30.13], [-3.73, -3.87, 29.98], [-5.24, -1.26, 29.97], [-2.16, -1.22, 30.01], [-3.72, -6.63, 28.94], [-1.39, -5.27, 29.06], [0.22, -2.57, 29.05], [1.77, -5.24, 29.06], [-3.71, -4.59, 27.8], [-5.86, -0.89, 27.8], [-1.56, -0.88, 27.79], [-5.23, -3.0, 27.85], [-3.7, -0.36, 28.01], [-2.18, -2.98, 28.01], [0.21, -4.36, 27.17], [0.18, -1.52, 26.73], [2.65, -5.8, 26.73], [-2.33, -5.82, 26.75]], "relaxed_positions_A": [[-1.97, -3.39, 6.57], [-3.9, -4.5, 7.99], [-0.0, -4.5, 7.94], [0.01, -2.24, 9.48], [-1.97, -5.63, 9.53], [-1.93, -3.36, 11.04], [-0.02, -0.01, 11.05], [0.0, -4.5, 12.82], [-3.9, -4.5, 12.82], [-1.95, -5.62, 14.61], [0.0, -2.25, 14.61], [1.95, -3.37, 16.1], [-1.95, -3.37, 16.1], [0.0, -4.5, 17.59], [-3.9, -4.5, 17.59], [0.0, -2.25, 19.37], [-1.95, -5.62, 19.37], [-1.9, -3.39, 21.21], [1.91, -3.39, 21.17], [-3.91, -4.52, 22.62], [0.04, -4.47, 22.77], [0.03, -2.18, 24.25], [-1.98, -5.64, 24.21], [-2.14, -3.22, 25.39], [-3.92, -0.02, 6.57], [-5.85, -1.12, 7.99], [-1.95, -1.13, 7.94], [1.96, -5.62, 9.48], [-3.92, -2.26, 9.53], [0.02, -6.74, 11.04], [1.93, -3.38, 11.05], [-1.95, -1.12, 12.82], [-5.84, -1.12, 12.82], [-3.9, -2.25, 14.61], [1.95, -5.62, 14.61], [3.9, -6.75, 16.1], [0.0, -6.75, 16.1], [-1.95, -1.12, 17.59], [-5.84, -1.12, 17.59], [1.95, -5.62, 19.37], [-3.9, -2.25, 19.37], [0.0, -6.69, 21.21], [-0.01, -0.0, 21.12], [-5.88, -1.12, 22.62], [-1.93, -1.11, 22.63], [2.02, -5.62, 24.25], [-3.96, -2.28, 23.91], [-3.87, -0.24, 25.39], [-3.71, -4.52, 36.57], [-5.78, -0.93, 36.57], [-1.63, -0.93, 36.57], [-5.18, -2.98, 36.42], [-3.71, -0.43, 36.42], [-2.24, -2.98, 36.41], [0.19, -4.38, 35.75], [0.19, -1.65, 35.92], [2.55, -5.74, 35.92], [-2.17, -5.74, 35.92], [1.88, -3.4, 34.56], [0.18, -6.33, 34.56], [-1.5, -3.4, 34.56], [-3.71, -3.82, 34.35], [-5.17, -1.29, 34.35], [-2.25, -1.28, 34.35], [-3.71, -6.63, 33.59], [-1.34, -5.25, 33.56], [0.19, -2.62, 33.57], [1.71, -5.26, 33.56], [-3.72, -4.67, 32.38], [-5.91, -0.85, 32.39], [-1.5, -0.86, 32.39], [-5.15, -2.97, 32.09], [-3.72, -0.46, 32.09], [-2.26, -2.95, 32.09], [0.19, -4.37, 31.23], [0.2, -1.6, 31.31], [2.6, -5.76, 31.31], [-2.23, -5.77, 31.31], [1.9, -3.39, 30.05], [0.19, -6.33, 30.07], [-1.51, -3.39, 30.07], [-3.73, -3.87, 29.95], [-5.23, -1.28, 29.95], [-2.17, -1.24, 29.98], [-3.72, -6.63, 28.87], [-1.41, -5.3, 29.01], [0.21, -2.53, 29.01], [1.79, -5.28, 29.01], [-3.7, -4.56, 27.73], [-5.82, -0.9, 27.74], [-1.6, -0.91, 27.71], [-5.25, -3.02, 27.86], [-3.7, -0.35, 28.0], [-2.17, -3.0, 28.0], [0.22, -4.36, 27.2], [0.18, -1.52, 26.72], [2.66, -5.82, 26.72], [-2.34, -5.84, 26.73]], "largest_force_eV_per_A": 0.009}, "notes_on_the_results": {"warnings": ["NaTmS₂'s bare levels, and so the dipole, are those of its partly filled plane, and may be far from a real surface's. So may the line-up, where the crystals hardly bond."]}, "run_times": ["structure search with the learned potential PET-MAD and D3 (98 atoms): 198 s on 16 vCPUs (AMD EPYC).", "r²SCAN+rVV10 potentials and edges of a bulk crystal in our DFT code (4 atoms): 8 s on 16 vCPUs (Intel Xeon).", "HSE06 band edges of a bulk crystal in our DFT code (4 atoms): 19 s on 16 vCPUs (AMD EPYC).", "r²SCAN+rVV10 relaxation of a slab in our DFT code, 5 runs (48 to 98 atoms): 147 to 1,125 s each on 16 vCPUs (Intel Xeon).", "r²SCAN+rVV10 single point of a slab in our DFT code, 5 runs (48 to 98 atoms): 101 to 355 s each on 16 vCPUs (Intel Xeon)."]}